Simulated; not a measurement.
{"series": "Competing phases: a (111) superlattice of perovskite CaTiO₃ and another oxide, with 1 and 1 planes of cations in turn, stress-free", "what_changes": "that oxide", "about": "These values are gathered from the members' own records, and the series may have further members that aren't given here. A pair of members is compared in the methods that have both. The methods disagree on it if two put it in opposite orders, each by more than any stated margin, and it's otherwise too close to tell if one is within that margin. Signs are counted likewise. A percentage is null where the mean size is within the margin. Agreement between methods doesn't show that they're right.", "quantities": [{"quantity": "its energy over the compounds into which it could split, in meV per formula unit", "methods_and_checks": ["DFT in VASP at 0 K, in small ordered cells, from structures that the learned potential PET-MAD proposed. Each functional has its own relaxations, but for HSE06, which is on the r²SCAN+rVV10 structures. For such cells it has no check against measurements."], "members": [{"member": "CaHfO₃", "r²SCAN+rVV10": 59.9, "PBEsol": 60.5, "LDA": 62.8, "HSE06": 58.4}, {"member": "CaZrO₃", "r²SCAN+rVV10": 65.0, "PBEsol": 61.0, "LDA": 65.4, "HSE06": 60.3}], "agreement": {"margin": 1.5, "all methods": {"on_each_member's_sign": {"agree": 2, "disagree": 0}, "on_each_pair's_order": {"agree": 0, "disagree": 0, "too_close_to_tell": 1}}, "PBEsol against r²SCAN+rVV10": {"on_each_member's_sign": {"agree": 2, "disagree": 0}, "on_each_pair's_order": {"agree": 0, "disagree": 0, "too_close_to_tell": 1}, "mean_difference": -1.7, "mean_absolute_difference_as_percent_of_the_mean_size": 3.7, "mean_absolute_difference_in_changes_between_members_as_percent_of_their_mean_size": 90.2}, "LDA against r²SCAN+rVV10": {"on_each_member's_sign": {"agree": 2, "disagree": 0}, "on_each_pair's_order": {"agree": 1, "disagree": 0}, "mean_difference": 1.65, "mean_absolute_difference_as_percent_of_the_mean_size": 2.6, "mean_absolute_difference_in_changes_between_members_as_percent_of_their_mean_size": 49.0}, "HSE06 against r²SCAN+rVV10": {"on_each_member's_sign": {"agree": 2, "disagree": 0}, "on_each_pair's_order": {"agree": 1, "disagree": 0}, "mean_difference": -3.1, "mean_absolute_difference_as_percent_of_the_mean_size": 5.0, "mean_absolute_difference_in_changes_between_members_as_percent_of_their_mean_size": 62.7}}}]}